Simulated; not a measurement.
{"formula": "CeEuTe6", "space_group": "Amm2", "property": "magnetic ground state among collinear orders", "method": {"name": "r²SCAN+rVV10", "program": "dft", "known_error": "On compounds of Ce, Yb and the actinides in our tests, it told rightly whether a magnet has a net moment or is an antiferromagnet in 29 of 41, and gave moments to 30 of 43 that have no magnetic order. Its competing phases and elements may have used any of our builds. Put on one zero, their energies agreed within 0.13 meV per atom in nine of ten, but about one magnetic run in fifty ended in another state."}, "notes": ["The moments are spins alone, and a site's is that within a sphere whose radius is about 0.4 of its atom's shortest bond.", "A label such as Te1 counts that element's sites, in the structure's order.", "The values with spin–orbit coupling rest on a further run, with no atom moved and the spins started along c. All the others leave it out. A small change in Ce's spin doesn't show that the coupling matters little.", "r²SCAN leaves the 4f electron of trivalent Ce at the Fermi level, which can make an insulator a metal. A partly filled 4f shell has several states in r²SCAN, and a calculation can end in one that is up to 0.1 eV per atom above the lowest. r²SCAN puts Eu's filled 4f levels too high, which narrows the gap of a compound of divalent Eu or closes it, and its volume can be 5% too small.", "r²SCAN+rVV10 can give a metal moments that are too large, or that the real one lacks, and can choose the wrong order.", "The moment on Ce is the spin alone, without the orbital moment, which opposes the spin and is usually larger."], "caution": "Some of these results are doubtful; see the notes after them.", "structure": {"cell": {"a": 4.371, "b": 4.368, "c": 26.209}, "sites": [["Ce", "2a", 0, 0, 0], ["Eu", "2b", 0.5, 0, 0.3404], ["Te", "2a", 0, 0, 0.2391], ["Te", "2a", 0, 0, 0.5969], ["Te", "2a", 0, 0, 0.8756], ["Te", "2b", 0.5, 0, 0.0972], ["Te", "2b", 0.5, 0, 0.467], ["Te", "2b", 0.5, 0, 0.74]], "relaxed_in": "r²SCAN+rVV10", "starting_structure": "a guess, made by putting other elements into another crystal's structure, and relaxing or resizing it with learned potentials"}, "values": {"magnetic_order": "antiferromagnetic", "kind_of_order_is_decided_in_this_method": false, "net_moment_μB_per_formula_unit": 0.0, "site_moments_μB": {"Ce": [0.84, -0.84], "Eu": [6.66, -6.66], "Te1": [0.05, -0.05], "Te3": [0.12, -0.12], "Te6": [0.05, -0.05]}, "with_spin_orbit": {"sizes_of_spin_moments_μB": {"Ce": 0.85, "Eu": 6.63}}, "without_it_on_the_same_k_points": {"sizes_of_spin_moments_μB": {"Ce": 0.86, "Eu": 6.66}}, "list_of_orders": [{"order": "the ground state's order (spins opposed in none of the Ce–Ce pairs at 4.37 Å, all of the Ce–Eu pairs at 5.20 Å, none of the Ce–Ce pairs at 6.18 Å, none of the Eu–Eu pairs at 6.18 Å and none of the Ce–Eu pairs at 9.18 Å)", "energy_meV_per_magnetic_atom": -2.8}, {"order": "Ce opposed to Eu (spins opposed in none of the Ce–Ce pairs at 4.37 Å, all of the Ce–Eu pairs at 5.20 Å, none of the Ce–Ce pairs at 6.18 Å, none of the Eu–Eu pairs at 6.18 Å and all of the Ce–Eu pairs at 9.18 Å)", "energy_meV_per_magnetic_atom": -1.8}, {"order": "parallel spins", "energy_meV_per_magnetic_atom": 0}, {"order": "spins opposed in half of the Ce–Ce pairs at 4.37 Å, half of the Ce–Eu pairs at 5.20 Å, all of the Ce–Ce pairs at 6.18 Å, all of the Eu–Eu pairs at 6.18 Å and none of the Ce–Eu pairs at 9.18 Å", "energy_meV_per_magnetic_atom": 12.8}]}, "ground_state": {"method": "r²SCAN+rVV10", "program": "dft", "energy_above_hull_meV_per_atom": 13}, "notes_on_the_results": {"notes": ["By their coarse meshes of k-points, the list's energies can be several meV off.", "The magnetic order is undecided, since the lowest states are too close to rank with confidence. One of them has a net moment of 5.6 μB per formula unit, and the values are for another. Spins are parallel out to 4.37 Å, and opposed in all of the Ce–Eu pairs at 5.20 Å and in none of the Ce–Ce pairs at 6.18 Å. The spins form (001) layers 4.2 to 8.9 Å apart, two up and two down. The pairs that Te bridges at over 140° are Ce–Te–Ce at 6.18 Å (149°), all parallel; and Eu–Te–Eu at 6.18 Å (147°), all parallel.", "This is the lowest state found from nine collinear starts. The list's distances and energies, per Ce or Eu atom, are from rougher runs with fewer k-points, on the structure relaxed from parallel spins. With the two compared states relaxed and with the full k-points, this state lies 3.2 meV per Ce or Eu atom below parallel spins. The list leaves out further states, from +1.3 up."]}}